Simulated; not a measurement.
{"formula": "NaLuMo2O8", "space_group": "I-4", "property": "effective masses", "method": {"name": "r²SCAN without spin–orbit coupling or phonons, as the bare bands' conductivity masses, averaged over each edge's carriers at 300 K", "program": "The DFT code and BoltzTraP2 26.3.1", "known_error": "We have no test on bands as narrow as its holes', whose masses depend strongly on the functional, and whose real carriers often hop as small polarons, while in our tests the electrons' masses of 12 semiconductors were 8% off HSE06's."}, "notes": ["A carrier's mass is the harmonic mean over directions.", "The distance to the next band is the least at one k-point, among the states within 0.1 eV of the edge.", "r²SCAN puts lutetium's filled 4f level too high, so it may form the valence top here or mix into it, where a real crystal's doesn't.", "The remaining notes are on the crystal's structure and ground state.", "In a wide-gap oxide of Ti, V, Nb, Ta, Mo or W, the gap in r²SCAN is typically 0 to 15% below the measured edge of absorption, by our tests."], "values": {"electron_mass_mₑ": 2.2, "electron_masses_by_direction_mₑ": {"in the ab plane": 1.6, "along c": 17}, "electron_density_of_states_mass_mₑ": 3.7, "effective_density_of_conduction_states_at_300_K_per_cm3": 1.8e+20, "conduction_bottom_at": "Γ", "distance_to_the_next_conduction_band_eV": 0.46, "hole_mass_mₑ": 3.2, "hole_masses_by_direction_mₑ": {"in the ab plane": 2.4, "along c": 12}, "hole_density_of_states_mass_mₑ": 6.2, "effective_density_of_valence_states_at_300_K_per_cm3": 3.8e+20, "valence_top_at": "Γ", "distance_to_the_next_valence_band_eV": 0.0}, "structure": {"cell": {"a": 5.133, "c": 11.15}, "sites": [["Na", "2a", 0, 0, 0], ["Lu", "2c", 0, 0.5, 0.25], ["Mo", "2b", 0, 0, 0.5], ["Mo", "2d", 0, 0.5, 0.75], ["O", "8g", 0.1477, 0.2454, 0.4102], ["O", "8g", 0.1663, 0.747, 0.8314]], "relaxed_in": "r²SCAN", "starting_structure": "a guess, made by putting other elements into another crystal's structure, and relaxing or resizing it with learned potentials"}, "ground_state": {"method": "r²SCAN", "program": "dft", "energy_above_hull_meV_per_atom": 0, "magnetic_order": "none"}, "notes_on_the_results": {"notes": ["Two bands meet at the valence top, to within 5 meV."]}, "run_times": {"this_property": ["r²SCAN single point with band energies, 2 runs (12 atoms, 75 k-points): 11 s (bands at 1 k-point) and 15 s (bands at 67 k-points) on 4 vCPUs (Intel Xeon).", "r²SCAN single point with band energies, 4 runs (12 atoms, 75 k-points): from 9 s (bands at 195 k-points) to 28 s (bands at 320 k-points) on 16 vCPUs (Intel Xeon), summing to 70 s.", "BoltzTraP2, band interpolation and Boltzmann transport (12 atoms, 6 bands, 494 irreducible k-points): 5 s on 4 vCPUs (AMD EPYC).", "Together these used 21 vCPU-minutes."]}}